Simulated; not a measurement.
{"property": "cleavage", "host": "CeO2", "host_structure": "fluorite-type", "plane": "(1 0 0)", "series": ["The cleavage of fluorite-type CeO2", "The cleavage of fluorite-type crystals on (1 0 0)"], "definition": "The work of separation is the energy to part the crystal at a cut, per unit area, and so is the sum of the two new faces' energies. The rigid one moves the two sides apart with no atom relaxed, and the traction is its slope with the opening. The cut is the one with the lowest relaxed work that was found in the plane's own cell, and the lowest work also counts any wider cell that was searched. Griffith's toughness is the stress intensity at which a sharp mode-I crack on this plane releases the lowest work, by anisotropic elasticity in plane strain. It is given as a range over the directions of the crack's front. It leaves out lattice trapping and plastic flow, so a ductile metal's real toughness is far higher. The z axis is the plane's normal, so a slab's upper face is (1 0 0).", "method": "r²SCAN in VASP 6.6.1 (a patched build), on 18 atoms that are 16.3 Å thick, in a cell of 3.85 × 3.85 Å, with about 12.5 Å of vacuum once they're apart. The learned potential PET-MAD ranked 2 cuts of the plane's own cell, and searched the lowest for other forms, in 34 relaxations from shakes and bursts of heat. It searched 3 doubled cells and the 2×2 one likewise, for reconstructions and stepped cuts, in 4045 more. r²SCAN then relaxed the starts that are listed, and every value and structure here is DFT's. No atom was added or removed, and a reconstruction of a longer period would be missed. Forms in which N or O pairs as in a molecule were left out, where there was any other. Proposed forms in which a layer peels off were left out, since in a metastable crystal they begin another phase. So were clean faces on which the search's heat or hard shakes had put an atom on another element's site, or sunk one metal below another, which takes diffusion. The slab's middle, with 4 of its atoms, was held as in the crystal. The rest was relaxed on 16 k-points, and the energy is on 36 k-points, with Gaussian smearing of 0.07 eV and, where its faces differ, a dipole correction. A relaxation had that only if the slab has a gap and its two vacuum levels differ by over 1 eV. The closed cell has the same points in the plane, and its cut was opened by lengthening its third vector. All values are from plane waves to 600 eV and the PAW datasets Ce_GW and O_GW_new. Stresses were corrected for the basis's Pulay stress. Moments, parallel on each face, were tried on the atoms that lose bonds, in the rigid cut and in any low slab with a gap under 0.6 eV. A magnetic state is given if it's over 4 meV lower, so where moments are just setting in, a traction can be too high by a few per cent of the peak. PBEsol and r²SCAN+rVV10 repeated the key energies, and the traction at r²SCAN's peak, as single points on its structures, strained to their own lattices, but for r²SCAN+rVV10, which is on r²SCAN's. HSE06 repeated the relaxed work on the unstrained structures and 16 k-points, with r²SCAN's change to the finer mesh added. The other functionals had the starting moments of r²SCAN's magnetic states, and tried no others. Bader's charges are from critic2. Neighbours are listed out to 2.87 Å, or to 1.22 times the nearest one's distance if that is more, and gaps are those on the k-mesh. There is no spin–orbit coupling, zero-point motion or temperature.", "known_errors": "On the cases calculated so far, the main method missed its check against published measurements, most of them taken from abstracts or at second hand: Griffith's toughness was off by 31% (0.18 MPa√m) at the median of 37 measured planes of brittle crystals, and too low in 25, and the order was right in 92% of the pairs whose measurements differ by over 30%. The plane of lowest toughness was one that is seen to cleave most readily in 36 of 47 crystals. In a sample of planes, a finer k-mesh or a thicker slab moved the work by under 1%, but by 3% where a face reconstructs deeply. Single points in a second code, our DFT code, on the same structures gave most works within 2%, and all within about 4%. With dispersion a slab still attracts its images: twice the vacuum raised such functionals' works by up to 0.013 J/m², which is 3% of a layered crystal's. A harder search of the wider cells was then added wherever a wider form competes, except in metallic elements, but such a plane may have a still lower one. The traction is that of the cut of the lowest rigid work, and on the learned potential another cut's peak is over 10% lower in 4% of planes.", "doubts": ["Some of these results are doubtful; see the notes after them."], "rigid_work_of_separation_J_per_m2": {"r2SCAN": 4.8, "PBEsol": 4.58, "r2SCAN+rVV10": 5.28}, "relaxed_work_of_separation_J_per_m2": {"r2SCAN": 3.39, "PBEsol": 3.31, "r2SCAN+rVV10": 3.87, "HSE06": 3.14}, "relaxed_work_of_separation_in_a_wider_cell_J_per_m2": {"r2SCAN": 3.16, "PBEsol": 3.02, "r2SCAN+rVV10": 3.7, "HSE06": 2.91}, "agreement_on_the_lowest_work": "The methods span 0.79 J/m², or 25% of their mean size.", "peak_traction_GPa": {"r2SCAN": 34.6, "PBEsol": 34.3, "r2SCAN+rVV10": 36.0}, "agreement_on_the_traction": "The methods span 1.7 GPa, or 5% of their mean size.", "opening_at_the_peak_r2SCAN_ang": 0.6, "Griffith_toughness_r2SCAN_MPa_sqrt_m": [0.87, 0.88], "stiffness_along_the_normal_r2SCAN_GPa": 361, "cut": {"bonds_broken_in_the_cell": "4 Ce–O of 2.36 Å, 6 O–O of 2.72 Å", "outermost_atoms": "1 O on both faces", "shape": "it shares one atomic plane's atoms between the sides", "bonds_broken_per_nm2": 67.6, "rigid_work_per_broken_bond_r2SCAN_eV": 0.44}, "perfect_crystal_r2SCAN": {"space_group": "Fm-3m (225)", "conventional_cell_to_which_the_indices_refer": {"a_ang": 5.44}, "gap_eV": 2.16, "atoms": [{"element": "O", "neighbours_ang": "4 Ce at 2.356, 6 O at 2.720", "bader_charge_e": -1.19}, {"element": "Ce", "neighbours_ang": "8 O at 2.356", "bader_charge_e": 2.39}]}, "rigid_opening_r2SCAN": {"columns": ["opening_ang", "energy_J_per_m2", "traction_GPa", "gap_eV"], "rows": ["0 | 0.0 | 0.01 | 2.2", "0.15 | 0.146 | 18.0 | 2.03", "0.3 | 0.504 | 28.7 | 1.72", "0.45 | 0.978 | 33.7 | 1.39", "0.6 | 1.493 | 34.6 | 1.1", "0.8 | 2.163 | 31.9 | 0.86", "1.05 | 2.888 | 25.9 | 0.73", "1.4 | 3.635 | 17.0 | 0.73", "1.9 | 4.246 | 8.33 | 0.83", "2.6 | 4.608 | 2.95 | 0.94", "3.6 | 4.762 | 0.67 | 0.99", "apart | 4.8 | – | 1.0"]}, "starts_on_the_coarser_mesh_r2SCAN": [{"start": "the rigid cut", "work_J_per_m2": 3.39, "ended": "as the one given"}, {"start": "a shake of the best", "work_J_per_m2": 3.39}, {"start": "the potential's lowest", "cells": 4, "work_J_per_m2": 3.33}, {"start": "the potential's lowest", "cells": 4, "cut": "another, which is stepped", "work_J_per_m2": 3.33}, {"start": "a shake of the best", "cells": 4, "cut": "another, which is stepped", "work_J_per_m2": 3.33}, {"start": "the potential's lowest", "cells": 2, "cut": "another, which is stepped", "work_J_per_m2": 3.16, "ended": "as the one given"}, {"start": "a shake of the best", "cells": 2, "cut": "another, which is stepped", "work_J_per_m2": 3.17}], "relaxed_slab_r2SCAN": {"slab_gap_eV": 1.83, "ionisation_energy_of_the_highest_filled_level_which_may_be_a_surface_state_eV": 7.18, "outermost_atoms_of_either_face": [{"element": "O", "depth_ang": 0.0, "moved_outwards_ang": -0.3, "moved_sideways_ang": 0.0, "neighbours_ang": "2 Ce at 2.176, 1 O at 2.596", "bader_charge_e": -1.12}, {"element": "Ce", "depth_ang": 1.02, "moved_outwards_ang": 0.04, "moved_sideways_ang": 0.0, "neighbours_ang": "2 O at 2.176, 2 O at 2.237, 2 O at 2.489", "bader_charge_e": 2.33}, {"element": "O", "depth_ang": 2.16, "moved_outwards_ang": 0.26, "moved_sideways_ang": 0.0, "neighbours_ang": "2 Ce at 2.237, 2 Ce at 2.508, 4 O at 2.755", "bader_charge_e": -1.23}], "structure": {"cell_ang": [[3.847, 0.0, 0.0], [0.0, 3.847, 0.0], [0.0, 0.0, 28.8]], "atoms_ang": ["O -1.923 0.000 6.553", "O -5.770 0.000 9.150", "Ce 1.923 1.923 7.571", "O 0.000 1.923 8.713", "O -3.847 1.923 11.602", "Ce 3.847 3.847 10.323", "O 1.923 3.847 11.766", "O -1.923 3.847 14.410", "Ce 5.770 5.770 13.050", "O 3.847 5.770 14.410", "O 0.000 5.770 17.053", "Ce 7.693 7.693 15.770", "O 5.770 7.693 17.218", "O 1.923 7.693 20.107", "Ce 9.616 9.616 18.497", "O 7.693 9.616 19.670", "O 3.847 9.616 22.266", "Ce 11.540 11.540 21.249"]}}, "slab_in_the_wider_cell_r2SCAN": {"cell": "3.85 × 7.69 Å", "sort": "a stepped cut, which shares the atoms otherwise between the sides", "slab_gap_eV": 1.58, "ionisation_energy_of_the_highest_filled_level_which_may_be_a_surface_state_eV": 6.96, "outermost_atoms_of_either_face": [{"element": "O", "depth_ang": 0.0, "neighbours_ang": "1 Ce at 2.077, 1 Ce at 2.313, 1 O at 2.517", "bader_charge_e": -1.11}, {"element": "Ce", "depth_ang": 1.06, "neighbours_ang": "1 O at 2.077, 3 O at 2.319, 2 O at 2.413", "bader_charge_e": 2.34}, {"element": "O", "depth_ang": 2.41, "neighbours_ang": "3 Ce at 2.321, 2 O at 2.698, 1 O at 2.710", "bader_charge_e": -1.2}], "structure": {"cell_ang": [[0.0, 3.847, 0.0], [-7.693, 0.0, 0.0], [0.0, 0.0, 28.8]], "atoms_ang": ["Ce 1.925 -1.922 6.326", "Ce 7.774 -3.843 8.975", "O 1.925 -3.840 7.784", "O -5.768 -0.133 5.270", "O 3.814 -1.921 7.677", "O 0.036 1.925 7.677", "Ce 3.769 -3.843 8.975", "Ce 9.618 -5.770 11.720", "O 1.925 -3.846 10.366", "O -3.848 -1.922 10.387", "O 5.771 -3.846 10.149", "O 0.004 -1.922 10.387", "Ce 5.771 -5.770 11.659", "Ce 11.541 -7.694 14.410", "O 3.848 -5.771 13.050", "O -1.922 -3.848 13.050", "O 7.695 -5.771 13.050", "O 1.925 -3.848 13.050", "Ce 7.695 -7.694 14.410", "Ce 13.464 -9.618 17.161", "O 5.771 -7.694 15.770", "O 0.001 -5.771 15.770", "O 9.618 -7.694 15.770", "O 3.848 -5.771 15.770", "Ce 9.618 -9.618 17.100", "Ce 15.467 -11.545 19.845", "O 7.697 -9.620 18.433", "O 1.925 -7.695 18.453", "O 11.539 -9.620 18.433", "O 5.771 -7.696 18.671", "Ce 11.462 -11.545 19.845", "Ce 17.311 -13.467 22.494", "O 9.618 -11.409 23.549", "O 1.925 -7.701 21.036", "O 11.507 -13.467 21.143", "O 7.729 -9.621 21.143"]}}, "notes_on_the_results": {"doubts": ["The wider slab's relaxation reaches its held middle, whose bonds changed by up to 6.7% and whose forces reach 0.5 eV/Å. So a thicker slab may give a lower work."]}, "run_times": ["r²SCAN relaxation of the crystal, in VASP (3 atoms): 146 s on 16 vCPUs (AMD EPYC).", "a search of cuts and their faces on the learned potential PET-MAD (18 atoms): 123 s on 16 vCPUs (AMD EPYC).", "r²SCAN relaxation of a slab, in VASP (18 atoms): 3,613 s on 16 vCPUs (AMD EPYC).", "r²SCAN relaxation of a slab, from a shake, in VASP (18 atoms): 4,054 s on 16 vCPUs (AMD EPYC).", "r²SCAN single point of the closed cell, in VASP, 2 runs (18 atoms): 242 to 256 s each on 16 vCPUs (AMD EPYC).", "r²SCAN single point of a slab, in VASP, 3 runs (18 atoms): 1,230 to 2,186 s each on 16 vCPUs (AMD EPYC, Intel Xeon).", "r²SCAN single point of a partly opened cut, in VASP, 10 runs (18 atoms): 285 to 1,755 s each on 16 vCPUs (AMD EPYC, Intel Xeon).", "PBEsol relaxation of the crystal, in VASP (3 atoms): 25 s on 16 vCPUs (AMD EPYC).", "PBEsol single point of the closed cell, in VASP (18 atoms): 136 s on 16 vCPUs (Intel Xeon).", "PBEsol single point of a slab, in VASP, 2 runs (18 atoms): 690 to 800 s each on 16 vCPUs (AMD EPYC).", "PBEsol single point of a partly opened cut, in VASP (18 atoms): 401 s on 16 vCPUs (Intel Xeon).", "r²SCAN+rVV10 single point of the closed cell, in VASP (18 atoms): 363 s on 16 vCPUs (Intel Xeon).", "r²SCAN+rVV10 single point of a slab, in VASP, 2 runs (18 atoms): 875 to 1,046 s each on 16 vCPUs (AMD EPYC, Intel Xeon).", "r²SCAN+rVV10 single point of a partly opened cut, in VASP (18 atoms): 1,825 s on 16 vCPUs (AMD EPYC).", "HSE06 single point of the closed cell, in VASP (18 atoms): 1,097 s on 32 vCPUs (Intel Xeon).", "HSE06 single point of a slab, in VASP, 3 runs (18 to 36 atoms): 4,094 to 14,299 s each on 32 vCPUs (AMD EPYC).", "a search of faces in a wider cell on the learned potential PET-MAD, 8 runs (36 to 72 atoms): 616 to 10,232 s each on 16 vCPUs (AMD EPYC, Intel Xeon).", "r²SCAN relaxation of a slab, in VASP, 9 runs (36 to 72 atoms): 2,525 to 15,737 s each on 32 vCPUs (AMD EPYC, Intel Xeon).", "r²SCAN relaxation of a slab, from a shake, in VASP, 2 runs (36 to 72 atoms): 6,399 to 9,048 s each on 32 vCPUs (AMD EPYC).", "r²SCAN single point of a slab, in VASP, 4 runs (36 atoms): 2,539 to 4,061 s each on 32 vCPUs (AMD EPYC, Intel Xeon).", "PBEsol single point of a slab, in VASP, 2 runs (36 atoms): 1,423 to 1,517 s each on 32 vCPUs (AMD EPYC).", "r²SCAN+rVV10 single point of a slab, in VASP, 2 runs (36 atoms): 3,140 to 3,593 s each on 32 vCPUs (AMD EPYC).", "r²SCAN phonons and stiffness of the unstrained crystal, in VASP (24 atoms): 710 s on 32 vCPUs (AMD EPYC)."]}